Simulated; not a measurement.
{"formula": "Nb12In3Si", "space_group": "Pmmm", "property": "orbital make-up of the electronic states", "method": {"name": "r²SCAN, with Löwdin's projections of the states", "program": "our DFT code", "known_error": "In our tests on 61 crystals, our DFT code and VASP agreed within 0.05 eV on a centre and 1 point on a share nine times in ten, but another choice of orbitals often changes a share by 10 to 60% of itself, and typically moves a centre by 0.1 eV, or by 0.3 for an early metal's d and 0.7 for a metal's p."}, "notes": ["Our DFT code projects the states on free atoms' orbitals, made orthogonal by Löwdin's method, and our own script averages over energy, so counts and shares are approximate.", "A shell's centre is the mean energy of the middle 80% of its filled states, over all its element's atoms, and its marks are the means around their 10% and 90% points. Its count includes its share of the bonds, so a formally empty shell has one too.", "Energies are from the Fermi level, and states are counted down to −17 eV. A shell may have gaps between its marks, so its centre is a mean and needn't be a level. Weight in a distant band can pull a mark far out, and the centre too.", "Densities of states are of both spins, and are converged to about 5%, except beside narrow peaks and in dips. Those at the Fermi level are averaged over about 0.1 eV, so beside a steep edge they take in its tail.", "The rest of the states lies in shells that aren't named, such as most elements' outer s, or in no orbital, as between the atoms. Most metals' empty p shells aren't projected on, so their neighbours' counts and shares take in part of that weight.", "These states are calculated without spin–orbit coupling, which would split In 5p."], "structure": {"cell": {"a": 5.244, "b": 5.258, "c": 10.554}, "sites": [["Nb", "2i", 0.2452, 0, 0], ["Nb", "2j", 0.262, 0, 0.5], ["Nb", "2r", 0, 0.5, 0.1266], ["Nb", "2r", 0, 0.5, 0.3809], ["Nb", "4v", 0.5, 0.2584, 0.2629], ["In", "1f", 0.5, 0.5, 0], ["In", "2q", 0, 0, 0.2507], ["Si", "1h", 0.5, 0.5, 0.5]], "relaxed_in": "r²SCAN", "starting_structure": "a guess, made by putting other elements into a structure that a learned potential had relaxed, and scaling its cell"}, "values": {"filled_shells": {"Nb 4d": {"electrons_per_atom": 4.3, "centre_eV": -1.81, "lower_mark_eV": -4.1, "upper_mark_eV": -0.3}, "In 5s": {"electrons_per_atom": 1.0, "centre_eV": -6.52, "lower_mark_eV": -7.3, "upper_mark_eV": -3.6}, "In 5p": {"electrons_per_atom": 2.3, "centre_eV": -2.57, "lower_mark_eV": -4.3, "upper_mark_eV": -0.7}, "Si 3p": {"electrons_per_atom": 2.8, "centre_eV": -3.39, "lower_mark_eV": -4.5, "upper_mark_eV": -1.2}}, "states_at_the_fermi_level_per_eV_per_atom": 1.36, "mean_states_per_eV_per_atom_in_ranges_from_the_fermi_level": {"−1.5 to 0 eV": 0.98, "−0.3 to 0 eV": 1.26, "0 to 0.3 eV": 1.22, "0 to 1.5 eV": 0.59}, "shares_at_the_fermi_level_percent": {"Nb 4d": 83, "In 5p": 6, "Si 3p": 2, "In 5s": 1, "the rest": 8}, "states_at_the_fermi_level_per_eV_per_atom_of_its_element": {"Nb 4d": 1.5, "In 5s": 0.036, "In 5p": 0.46, "Si 3p": 0.35}}, "ground_state": {"method": "r²SCAN", "program": "our DFT code", "energy_above_hull_meV_per_atom": 55, "magnetic_order": "none"}, "notes_on_the_results": {"notes": ["Within 1.5 eV of the Fermi level the density of states, per eV and atom and averaged over about 0.1 eV, is highest (1.37) at +0.05 eV. It stays above half of that from −0.72 to +0.33 eV. Within 1.5 eV of the Fermi level it is lowest (0.32) at +0.60 eV."]}, "run_times": {"this_property": ["Our DFT code, r²SCAN single point with density of states (16 atoms, 196 k-points, 1,183-point k-mesh for the density of states): 83 s on 16 vCPUs (Intel Xeon)."]}}